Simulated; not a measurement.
{"material": "Fm-3m PtSn₂(111) on R3m InSe(0001)", "family": "metals on semiconductors and insulators", "design": {"substrate": "InSe R3m", "film": "PtSn2", "fit": 1}, "method": "One abrupt interface between two stoichiometric slabs in vacuum, at 0 K, with the film strained to the substrate. Indices are on the axes of each space group's standard setting. Each crystal was relaxed beforehand in r²SCAN+rVV10 in VASP. The learned potential PET-MAD ranked its faces and endings, and with D3 chose the arrangement, and but for magnetic metals and some other magnets set the film's thinning and inner displacements and each slab's far face, which DFT holds as they are. r²SCAN+rVV10 in our DFT code (PAW, 480 eV, dipole correction) relaxed up to 6 Å on each side of the interface, and the same atoms of each slab alone, for up to three pairs of endings. The values are those of the pair with the highest work of separation less the cost of its two cuts, which is the potential's less what the bare slabs gain in DFT. Band edges are those of the unstrained bulk crystals in HSE06, plus any spin–orbit shift from r²SCAN in VASP, lined up by the atoms' potentials in each slab's middle, and followed to the interface along any field there.", "check_against_measurements": {"summary": "The barriers were compared with published measurements on 249 pairs, whatever face was measured and with a pair's two barriers related by its measured gap, and were 0.45 eV off for electrons and 0.53 for holes (root mean square), with the largest misses on wide gaps. Their differences between two substrates under one metal beat predicting none, though for electrons only narrowly without the gaps of over 5 eV, but those between two metals on one substrate didn't: they were 0.44 eV off against 0.38, though 70% of those measured at 0.2 eV or more had the right sign. The works were compared with those of 62 pairs, mostly from liquid drops on ceramics or glass and then raised by 28% (the median by which the solid metals' calculated surface energies exceed their liquids' measured surface tensions), and were 0.76 J/m² too high on average, most of all on nitrides, SiC and diamond, and their differences were worse than predicting none (1.04 against 0.54 J/m²). The dipole is unchecked. Where two metals' barriers were calculated to differ by 0.65 eV or more, the measured difference was typically a third of that, so a ranking of metals is the calculation's, and may not hold in real contacts. The 25 electron barriers that were calculated at 0.6 eV or less, with 1.5 eV or more for holes, were 0.5 eV too low on average. About a fifth of the library was added after this comparison: most of its magnets, ordered alloys and semimetals, every crystal of over 24 atoms, and those with Pr, Nd or a noble gas. Eleven electron barriers with those metals, seven of them Cr's, were then 0.77 eV off, or 0.43 without Cr on BN, which was 2.2 eV too low. Three more were stopped unfinished.", "properties": {"electron barrier": {"bar": "missed, with an error in a change of substrate of 0.63 eV, against a bar of 0.40 and 1.31 for predicting no change", "least_change_taken_as_resolved": "0.65 eV"}, "hole barrier": {"bar": "missed, with an error in a change of substrate of 0.80 eV, against a bar of 0.40 and 1.71 for predicting no change", "least_change_taken_as_resolved": "0.8 eV"}}, "failed": {"a barrier's change between two metals on one substrate": "an error of 0.44 eV, against a bar of 0.40 and 0.38 for predicting no change", "work of separation": "an error in a change of 1.04 J/m², against a bar of 0.45 and 0.54 for predicting no change"}}, "known_limit": "Against measurements of liquid metals on crystals with a gap, this method's works of separation did worse than predicting no change. They are those of ideal, clean faces, and can be many times the measured ones, above all on diamond, SiC and nitrides. Our DFT code often warns that a k-mesh, which is shifted off Γ, lacks the crystal's symmetry. For 107 bulk crystals with that warning, the HSE06 gaps were within 0.1 eV of VASP's. Its effect on the slabs is untested.", "warnings": ["Nothing tests how far the two crystals would react in time, or whether this interface could be grown. Other faces, endings or oxygen contents can give very different values."], "caution": "Some of these results are doubtful; see the notes after them.", "substrate": {"formula": "InSe", "space_group": "R3m", "lattice_lengths_A": [4.022, 4.022, 25.297], "face": "(0001)", "cells_in_the_ending": 1, "outer_planes_before_relaxing": "Se, In at 1.3 Å", "on_the_relaxed_bare_face": "each element's outermost atom lies at a depth of 0.0 Å for Se and 1.3 Å for In", "hse06_gap_eV": 1.12, "r2scan_rvv10_gap_without_spin_orbit_coupling_eV": 0.8, "spin_orbit_coupling_included": true, "bare_ionisation_energy_eV": 5.68, "bare_electron_affinity_eV": 4.55}, "film": {"formula": "PtSn2", "space_group": "Fm-3m", "lattice_lengths_A": [6.455, 6.455, 6.455], "face": "(111)", "cells_in_the_ending": 1, "outer_planes_before_relaxing": "Sn, Pt at 0.9 Å, Sn at 1.9 Å", "on_the_relaxed_bare_face": "each element's outermost atom lies at a depth of 0.0 Å for Sn and 1.0 Å for Pt", "note": "The lattice lengths are the unstrained crystal's, and the bare levels the strained film's.", "bare_work_function_eV": 4.33}, "fit": "3 cells of PtSn₂(111) on 4 of InSe(0001), with [11-2] along [1-210], in 56.0 Å² and 84 atoms; the film is strained by +1.8% and +1.8% in the plane and −2.0% along its normal", "values": {"electron_barrier_eV": -0.1, "hole_barrier_eV": 1.22, "work_of_separation_J_per_m2": 0.31, "shortest_distance_across_A": 3.11, "interface_dipole_eV": -0.13}, "standard_errors": {"electron_barrier_eV": 0.2, "hole_barrier_eV": 0.2, "interface_dipole_eV": 0.2}, "definitions": {"electron_barrier_eV": "The substrate's conduction edge less the Fermi level.", "hole_barrier_eV": "The Fermi level less the substrate's valence edge.", "work_of_separation_J_per_m2": "The energy to part the interface into two relaxed slabs, with the film still strained.", "shortest_distance_across_A": "The shortest distance between an atom of the substrate and one of the film.", "interface_dipole_eV": "How far joining raises the film's levels against the substrate's, from where a common vacuum level puts them.", "standard_errors": "Rough allowances for tied endings, a field in a slab, charge in r²SCAN's bands or a semimetal's gap on the k-mesh. They aren't statistical, and leave out the method's own error."}, "search": ["the learned potential PET-MAD, with D3's dispersion, relaxed 32 placings, and has a work of separation of 0.40 J/m² for this one", "InSe ends, before relaxing and in one cell of its face, in Se, In at 1.3 Å", "PtSn₂ ends, before relaxing and in one cell of its face, in Sn, Pt at 0.9 Å, Sn at 1.9 Å"], "other_endings": [], "bonding": "shortest distance across 3.11 Å (Sn–Se, the film's atom first); contacts within 1.17 times their covalent radii and 0.7 Å of both atoms' shortest: none", "structure": {"cell_A": [[8.044, 0.0, 0.0], [-4.022, 6.966, 0.0], [0.0, 0.0, 51.2]], "symbols": "Se In In Se Se In In Se Se In In Se Se In In Se Se In In Se Se In In Se Se In In Se Se In In Se Se In In Se Se In In Se Se In In Se Se In In Se Sn Pt Sn Sn Pt Sn Sn Pt Sn Sn Pt Sn Sn Pt Sn Sn Pt Sn Sn Pt Sn Sn Pt Sn Sn Pt Sn Sn Pt Sn Sn Pt Sn Sn Pt Sn", "substrate_atoms": 48, "positions_from_the_learned_potential_A": [[2.02, 3.49, 6.61], [0.0, 2.33, 7.88], [-0.0, 2.32, 10.67], [4.02, 0.0, 11.94], [-0.0, 2.32, 15.05], [2.01, 1.16, 16.32], [2.01, 1.16, 19.11], [0.0, 2.32, 20.38], [2.01, 1.16, 23.48], [8.04, 0.0, 24.74], [6.02, 3.44, 27.54], [2.0, 1.17, 28.87], [4.03, 0.01, 6.61], [-2.01, 5.81, 7.88], [-2.01, 5.81, 10.67], [2.01, 3.48, 11.94], [-2.01, 5.81, 15.05], [0.0, 4.64, 16.32], [0.0, 4.64, 19.11], [-2.01, 5.81, 20.38], [-0.0, 4.64, 23.48], [6.03, 3.48, 24.74], [-4.01, 6.96, 27.54], [0.01, 4.64, 28.8], [-2.01, 3.49, 6.61], [4.03, 2.33, 7.88], [4.02, 2.32, 10.67], [8.04, 0.0, 11.94], [4.02, 2.32, 15.05], [6.03, 1.16, 16.32], [6.03, 1.16, 19.11], [4.02, 2.32, 20.38], [6.03, 1.16, 23.48], [4.02, 0.0, 24.74], [2.06, 3.47, 27.54], [6.03, 1.13, 28.87], [0.0, 0.01, 6.61], [2.02, 5.81, 7.88], [2.01, 5.81, 10.67], [6.03, 3.48, 11.94], [2.01, 5.81, 15.05], [4.02, 4.64, 16.32], [4.02, 4.64, 19.11], [2.01, 5.81, 20.38], [4.02, 4.64, 23.48], [2.01, 3.49, 24.74], [4.02, 0.03, 27.54], [4.05, 4.64, 28.87], [-2.6, 4.56, 44.59], [-1.26, 6.89, 43.53], [-3.94, 6.89, 42.79], [-1.26, 6.89, 40.84], [-3.94, 6.9, 39.97], [-2.6, 4.57, 39.08], [-3.95, 6.89, 37.2], [-2.61, 4.57, 36.32], [-1.26, 6.88, 35.44], [5.39, 4.56, 33.52], [-1.25, 6.86, 32.73], [-3.95, 6.89, 31.71], [1.43, 6.89, 44.59], [-1.26, 2.25, 43.53], [4.11, 2.25, 42.79], [-1.26, 2.25, 40.84], [4.1, 2.25, 39.97], [1.42, 6.89, 39.08], [4.1, 2.25, 37.2], [1.42, 6.9, 36.32], [-1.26, 2.27, 35.44], [1.44, 6.94, 33.52], [-1.24, 2.27, 32.73], [4.09, 2.24, 31.68], [1.43, 2.24, 44.59], [2.76, 4.57, 43.53], [0.08, 4.57, 42.79], [2.76, 4.57, 40.84], [0.08, 4.57, 39.97], [1.42, 2.25, 39.08], [0.08, 4.57, 37.2], [1.42, 2.24, 36.32], [2.74, 4.58, 35.44], [1.45, 2.2, 33.52], [2.72, 4.57, 32.73], [0.07, 4.57, 31.83]], "relaxed_positions_A": [[2.02, 3.49, 6.61], [0.0, 2.33, 7.88], [0.0, 2.32, 10.67], [4.02, 0.0, 11.94], [0.0, 2.32, 15.05], [2.01, 1.16, 16.32], [2.01, 1.16, 19.11], [0.0, 2.32, 20.38], [2.01, 1.16, 23.48], [8.04, -0.0, 24.75], [6.0, 3.44, 27.53], [2.02, 1.15, 28.85], [4.03, 0.01, 6.61], [-2.01, 5.81, 7.88], [-2.01, 5.81, 10.67], [2.01, 3.48, 11.94], [-2.01, 5.81, 15.05], [0.0, 4.64, 16.32], [0.0, 4.64, 19.11], [-2.01, 5.81, 20.38], [0.0, 4.64, 23.48], [6.03, 3.48, 24.74], [-4.0, 6.96, 27.53], [0.02, 4.63, 28.74], [-2.01, 3.49, 6.61], [4.03, 2.33, 7.88], [4.02, 2.32, 10.67], [8.04, 0.0, 11.94], [4.02, 2.32, 15.05], [6.03, 1.16, 16.32], [6.03, 1.16, 19.11], [4.02, 2.32, 20.38], [6.03, 1.16, 23.48], [4.02, 0.01, 24.74], [2.07, 3.44, 27.53], [6.06, 1.14, 28.85], [0.0, 0.01, 6.61], [2.02, 5.81, 7.88], [2.01, 5.81, 10.67], [6.03, 3.48, 11.94], [2.01, 5.81, 15.05], [4.02, 4.64, 16.32], [4.02, 4.64, 19.11], [2.01, 5.81, 20.38], [4.02, 4.64, 23.48], [2.01, 3.48, 24.74], [4.04, 0.04, 27.53], [4.04, 4.64, 28.84], [-2.6, 4.56, 44.63], [-1.27, 6.89, 43.56], [-3.95, 6.89, 42.82], [-1.27, 6.89, 40.87], [-3.95, 6.89, 40.0], [-2.61, 4.57, 39.12], [-3.95, 6.89, 37.24], [-2.63, 4.56, 36.33], [-1.27, 6.87, 35.45], [5.39, 4.6, 33.52], [-1.23, 6.88, 32.78], [-3.96, 6.92, 31.73], [1.42, 6.88, 44.63], [-1.27, 2.24, 43.56], [4.1, 2.24, 42.82], [-1.27, 2.25, 40.87], [4.09, 2.25, 40.0], [1.41, 6.89, 39.12], [4.09, 2.25, 37.24], [1.41, 6.89, 36.34], [-1.27, 2.25, 35.44], [1.45, 6.96, 33.53], [-1.24, 2.31, 32.78], [4.11, 2.25, 31.72], [1.42, 2.24, 44.63], [2.76, 4.57, 43.56], [0.08, 4.57, 42.82], [2.75, 4.57, 40.87], [0.07, 4.57, 40.0], [1.41, 2.25, 39.12], [0.07, 4.57, 37.24], [1.41, 2.23, 36.33], [2.73, 4.56, 35.45], [1.46, 2.23, 33.52], [2.71, 4.59, 32.79], [0.07, 4.58, 31.85]], "largest_force_eV_per_A": 0.013}, "notes_on_the_results": {"warnings": ["The Fermi level has reached r²SCAN's own conduction band, whose carriers hold it back, so the barriers are less sure. The edges are read just behind the relaxed atoms.", "A negative barrier's size isn't reliable, since the edges were corrected after the charge had settled, and the k-mesh misses the band's extremum. It means that there is little or no barrier, and that the other is about the gap."]}, "run_times": ["structure search with the learned potential PET-MAD and D3 (84 atoms): 66 s on 16 vCPUs (Intel Xeon).", "r²SCAN+rVV10 potentials and edges of a bulk crystal in our DFT code (4 atoms): 8 s on 16 vCPUs (Intel Xeon).", "HSE06 band edges of a bulk crystal in our DFT code (4 atoms): 13 s on 16 vCPUs (AMD EPYC).", "r²SCAN+rVV10 relaxation of a slab in our DFT code, 3 runs (36 to 84 atoms): 24 to 151 s each on 16 vCPUs (AMD EPYC, Intel Xeon).", "r²SCAN+rVV10 single point of a slab in our DFT code (84 atoms): 218 s on 60 vCPUs (Intel Xeon).", "r²SCAN+rVV10 single point of a slab in our DFT code, 2 runs (36 to 48 atoms): 51 to 124 s each on 16 vCPUs (AMD EPYC)."]}